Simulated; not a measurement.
{"series": "Selective deposition: each precursor on a layer of Hacac [acetylacetone (enol)] on bare TiN(100)", "what_changes": "the precursor", "about": "These values are gathered from the members' own records, and the series may have further members that aren't given here. A pair of members is compared in the methods that have both. The methods disagree on it if two put it in opposite orders, each by more than any stated margin, and it's otherwise too close to tell if one is within that margin. Signs are counted likewise. A percentage is null where the mean size is within the margin. Agreement between methods doesn't show that they're right.", "quantities": [{"quantity": "the whole precursor's adsorption energy on the full layer, in eV", "methods_and_checks": ["Plane-wave PAW DFT on slabs in the DFT code. Learned potentials proposed the structures, r²SCAN+rVV10 converged them, and any other method is a single point on those. Energies have no zero-point terms. Each member has the fastest of its searched reactions, by transition-state theory at 250 °C and 10 Pa, so the sort can change along the series. A product can fall back until its by-product leaves, or until a further step uses it up, which is assumed to take a second. An H atom that splits off an arriving molecule on a metal is assumed not to return. The layer is one packing in a small periodic cell, on an ideal slab, and a missing molecule repeats in every cell. A real layer has a range of gaps, and boundaries and dirt, and can spread aside to make room. A co-reactant can also change it, as by hydrolysing a silane's remaining ligands. So these numbers don't say whether a real film grows. No barrier in a layer has been checked against a measurement. Forty cases on layers were searched again, from another seed and with twice the effort. In r²SCAN+rVV10, 76 bound states moved by 0.06 eV on average (5% of the binding), and three were lower by 0.2 to 0.9 eV. 126 reactions' tops moved by 0.15 eV (13% of their mean distance from the gas's level): 12 were lower by 0.2 to 1.3 eV, and 14 higher by 0.2 to 1.0. So the fastest rate at 250 °C moved over a hundredfold on 17 of 75 faces. Both searches share their potentials and their rules for sites, and can miss the same path. These are calculated steps on ideal slabs, and no forecast of whether or where a film grows, even where the methods agree. A rule that we built on such steps called 22 of 50 published cases of selective deposition rightly (44%), where always saying “no selectivity” gets 25."], "members": [{"member": "Hf(NMe₂)₄ [tetrakis(dimethylamido)hafnium]", "r²SCAN+rVV10": -0.71, "rev-vdW-DF2": -0.6, "optB88-vdW": -0.9}, {"member": "HfCl₄ [hafnium tetrachloride]", "r²SCAN+rVV10": -0.39, "rev-vdW-DF2": -0.33, "optB88-vdW": -0.5}, {"member": "Mo(CO)₆ [hexacarbonylmolybdenum]", "r²SCAN+rVV10": -0.39, "rev-vdW-DF2": -0.32, "optB88-vdW": -0.5}, {"member": "Mo(C₆H₆)₂ [bis(benzene)molybdenum]", "r²SCAN+rVV10": -0.6, "rev-vdW-DF2": -0.52, "optB88-vdW": -0.74}, {"member": "Mo(MeCp)(CO)₂(NO) [dicarbonyl(methylcyclopentadienyl)(nitrosyl)molybdenum]", "r²SCAN+rVV10": -0.54, "rev-vdW-DF2": -0.45, "optB88-vdW": -0.67}, {"member": "Mo(NMe₂)₄ [tetrakis(dimethylamido)molybdenum]", "r²SCAN+rVV10": -0.56, "rev-vdW-DF2": -0.49, "optB88-vdW": -0.75}, {"member": "Mo(NtBu)₂(NMe₂)₂ [bis(tert-butylimido)bis(dimethylamido)molybdenum]", "r²SCAN+rVV10": -0.81, "rev-vdW-DF2": -0.68, "optB88-vdW": -1.05}, {"member": "Mo(PhEt)₂ [bis(ethylbenzene)molybdenum]", "r²SCAN+rVV10": -0.68, "rev-vdW-DF2": -0.59, "optB88-vdW": -0.89}, {"member": "MoCl₅ [molybdenum pentachloride]", "note": "It's held by a transfer of charge, with no bond, and so this depends on its coverage.", "r²SCAN+rVV10": -2.45, "rev-vdW-DF2": -1.88, "optB88-vdW": -2.14}, {"member": "MoF₆ [molybdenum hexafluoride]", "note": "It's held by a transfer of charge, with no bond, and so this depends on its coverage.", "r²SCAN+rVV10": -2.21, "rev-vdW-DF2": -1.72, "optB88-vdW": -1.97}, {"member": "MoOCl₄ [tetrachlorooxomolybdenum]", "note": "It's held by a transfer of charge, with no bond, and so this depends on its coverage.", "r²SCAN+rVV10": -2.74, "rev-vdW-DF2": -2.22, "optB88-vdW": -2.48}, {"member": "MoOF₄ [tetrafluorooxomolybdenum]", "note": "It's held by a transfer of charge, with no bond, and so this depends on its coverage.", "r²SCAN+rVV10": -1.86, "rev-vdW-DF2": -1.43, "optB88-vdW": -1.66}, {"member": "MoO₂Cl₂ [dichlorodioxomolybdenum]", "note": "It's held by a transfer of charge, with no bond, and so this depends on its coverage.", "r²SCAN+rVV10": -1.09, "rev-vdW-DF2": -0.88, "optB88-vdW": -1.07}, {"member": "Ru(EtCp)(NC₄H₄) [(ethylcyclopentadienyl)(pyrrolyl)ruthenium]", "r²SCAN+rVV10": -0.58, "rev-vdW-DF2": -0.5, "optB88-vdW": -0.73}, {"member": "Ru(acac)₂(CO)₂ [bis(acetylacetonato)dicarbonylruthenium]", "r²SCAN+rVV10": -0.72, "rev-vdW-DF2": -0.6, "optB88-vdW": -0.9}, {"member": "RuCp₂ [bis(cyclopentadienyl)ruthenium]", "r²SCAN+rVV10": -0.58, "rev-vdW-DF2": -0.51, "optB88-vdW": -0.72}, {"member": "TiCl₄ [titanium tetrachloride]", "note": "It's held by a transfer of charge, with no bond, and so this depends on its coverage.", "r²SCAN+rVV10": -1.01, "rev-vdW-DF2": -0.78, "optB88-vdW": -0.98}, {"member": "WCl₅ [tungsten pentachloride]", "note": "It's held by a transfer of charge, with no bond, and so this depends on its coverage.", "r²SCAN+rVV10": -1.79, "rev-vdW-DF2": -1.4, "optB88-vdW": -1.64}, {"member": "WF₆ [tungsten hexafluoride]", "note": "It's held by a transfer of charge, with no bond, and so this depends on its coverage.", "r²SCAN+rVV10": -1.3, "rev-vdW-DF2": -1.03, "optB88-vdW": -1.24}]}, {"quantity": "the energy of the fastest reaction's top on the full layer, from the reactants, in eV"}, {"quantity": "the whole precursor's adsorption energy on the layer with one molecule missing, in eV", "methods_and_checks": ["Plane-wave PAW DFT on slabs in the DFT code. Learned potentials proposed the structures, r²SCAN+rVV10 converged them, and any other method is a single point on those. Energies have no zero-point terms. Each member has the fastest of its searched reactions, by transition-state theory at 250 °C and 10 Pa, so the sort can change along the series. A product can fall back until its by-product leaves, or until a further step uses it up, which is assumed to take a second. An H atom that splits off an arriving molecule on a metal is assumed not to return. The layer is one packing in a small periodic cell, on an ideal slab, and a missing molecule repeats in every cell. A real layer has a range of gaps, and boundaries and dirt, and can spread aside to make room. A co-reactant can also change it, as by hydrolysing a silane's remaining ligands. So these numbers don't say whether a real film grows. No barrier in a layer has been checked against a measurement. Forty cases on layers were searched again, from another seed and with twice the effort. In r²SCAN+rVV10, 76 bound states moved by 0.06 eV on average (5% of the binding), and three were lower by 0.2 to 0.9 eV. 126 reactions' tops moved by 0.15 eV (13% of their mean distance from the gas's level): 12 were lower by 0.2 to 1.3 eV, and 14 higher by 0.2 to 1.0. So the fastest rate at 250 °C moved over a hundredfold on 17 of 75 faces. Both searches share their potentials and their rules for sites, and can miss the same path. These are calculated steps on ideal slabs, and no forecast of whether or where a film grows, even where the methods agree. A rule that we built on such steps called 22 of 50 published cases of selective deposition rightly (44%), where always saying “no selectivity” gets 25."], "members": [{"member": "Hf(NMe₂)₄ [tetrakis(dimethylamido)hafnium]", "r²SCAN+rVV10": -0.8, "rev-vdW-DF2": -0.52, "optB88-vdW": -0.91}, {"member": "HfCl₄ [hafnium tetrachloride]", "note": "It binds more strongly beyond a barrier to its entry.", "r²SCAN+rVV10": -0.37, "rev-vdW-DF2": -0.32, "optB88-vdW": -0.48}, {"member": "Mo(CO)₆ [hexacarbonylmolybdenum]", "r²SCAN+rVV10": -0.43, "rev-vdW-DF2": -0.25, "optB88-vdW": -0.53}, {"member": "Mo(C₆H₆)₂ [bis(benzene)molybdenum]", "r²SCAN+rVV10": -0.53, "rev-vdW-DF2": -0.44, "optB88-vdW": -0.65}, {"member": "Mo(MeCp)(CO)₂(NO) [dicarbonyl(methylcyclopentadienyl)(nitrosyl)molybdenum]", "note": "It binds more strongly beyond a barrier to its entry.", "r²SCAN+rVV10": -0.59, "rev-vdW-DF2": -0.45, "optB88-vdW": -0.71}, {"member": "Mo(NMe₂)₄ [tetrakis(dimethylamido)molybdenum]", "r²SCAN+rVV10": -0.69, "rev-vdW-DF2": -0.45, "optB88-vdW": -0.83}, {"member": "Mo(NtBu)₂(NMe₂)₂ [bis(tert-butylimido)bis(dimethylamido)molybdenum]", "r²SCAN+rVV10": -0.84, "rev-vdW-DF2": -0.56, "optB88-vdW": -1.0}, {"member": "Mo(PhEt)₂ [bis(ethylbenzene)molybdenum]", "r²SCAN+rVV10": -0.74, "rev-vdW-DF2": -0.62, "optB88-vdW": -0.95}, {"member": "MoCl₅ [molybdenum pentachloride]", "r²SCAN+rVV10": -3.8, "rev-vdW-DF2": -2.55, "optB88-vdW": -2.95}, {"member": "MoF₆ [molybdenum hexafluoride]", "r²SCAN+rVV10": -4.58, "rev-vdW-DF2": -3.21, "optB88-vdW": -3.69}, {"member": "MoOCl₄ [tetrachlorooxomolybdenum]", "r²SCAN+rVV10": -3.23, "rev-vdW-DF2": -2.46, "optB88-vdW": -2.85}, {"member": "MoOF₄ [tetrafluorooxomolybdenum]", "r²SCAN+rVV10": -3.64, "rev-vdW-DF2": -2.81, "optB88-vdW": -3.18}, {"member": "MoO₂Cl₂ [dichlorodioxomolybdenum]", "note": "It binds more strongly beyond a barrier to its entry. It's held by a transfer of charge, with no bond, and so this depends on its coverage.", "r²SCAN+rVV10": -1.14, "rev-vdW-DF2": -0.86, "optB88-vdW": -1.07}, {"member": "Ru(EtCp)(NC₄H₄) [(ethylcyclopentadienyl)(pyrrolyl)ruthenium]", "r²SCAN+rVV10": -0.69, "rev-vdW-DF2": -0.58, "optB88-vdW": -0.84}, {"member": "Ru(acac)₂(CO)₂ [bis(acetylacetonato)dicarbonylruthenium]", "r²SCAN+rVV10": -0.73, "rev-vdW-DF2": -0.52, "optB88-vdW": -0.92}, {"member": "RuCp₂ [bis(cyclopentadienyl)ruthenium]", "r²SCAN+rVV10": -0.56, "rev-vdW-DF2": -0.48, "optB88-vdW": -0.68}, {"member": "TiCl₄ [titanium tetrachloride]", "note": "It binds more strongly beyond a barrier to its entry. It's held by a transfer of charge, with no bond, and so this depends on its coverage.", "r²SCAN+rVV10": -0.99, "rev-vdW-DF2": -0.77, "optB88-vdW": -0.96}, {"member": "WCl₅ [tungsten pentachloride]", "r²SCAN+rVV10": -2.79, "rev-vdW-DF2": -2.29, "optB88-vdW": -2.57}, {"member": "WF₆ [tungsten hexafluoride]", "note": "It binds more strongly beyond a barrier to its entry. It's held by a transfer of charge, with no bond, and so this depends on its coverage.", "r²SCAN+rVV10": -1.26, "rev-vdW-DF2": -1.01, "optB88-vdW": -1.23}]}, {"quantity": "the energy of the fastest reaction's top on the layer with one molecule missing, from the reactants, in eV"}]}